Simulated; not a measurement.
{"formula": "La2Ir5B2", "space_group": "R-3m", "property": "orbital make-up of the electronic states", "method": {"name": "r²SCAN, with Löwdin's projections of the states", "program": "our DFT code", "known_error": "In our tests on 61 crystals, our DFT code and VASP agreed within 0.05 eV on a centre and 1 point on a share nine times in ten, but another choice of orbitals often changes a share by 10 to 60% of itself, and typically moves a centre by 0.1 eV, or by 0.3 for an early metal's d and 0.7 for a metal's p."}, "notes": ["Our DFT code projects the states on free atoms' orbitals, made orthogonal by Löwdin's method, and our own script averages over energy, so counts and shares are approximate.", "A shell's centre is the mean energy of the middle 80% of its filled states, over all its element's atoms, and its marks are the means around their 10% and 90% points. Its count includes its share of the bonds, so a formally empty shell has one too.", "Energies are from the Fermi level, and states are counted down to −12 eV, or −17 for La 5d and B 2p. A shell may have gaps between its marks, so its centre is a mean and needn't be a level. Weight in a distant band can pull a mark far out, and the centre too.", "Densities of states are of both spins, and are converged to about 5%, except beside narrow peaks and in dips. Those at the Fermi level are averaged over about 0.1 eV, so beside a steep edge they take in its tail.", "The rest of the states lies in shells that aren't named, such as most elements' outer s, or in no orbital, as between the atoms. Most metals' empty p shells aren't projected on, so their neighbours' counts and shares take in part of that weight.", "The d shell of La is wide enough to take in part of the neighbours' states, so its weight in the filled states and at the Fermi level can be too high.", "The f shell of La is empty in the free atom, so its count is mixed in from other states, and its weight in the filled states and at the Fermi level depends much on the projection.", "These states are calculated without spin–orbit coupling, which would split Ir 5d."], "values": {"filled_shells": {"La 5d": {"electrons_per_atom": 2.2, "centre_eV": -2.97, "lower_mark_eV": -6.8, "upper_mark_eV": -0.7}, "La 4f": {"electrons_per_atom": 0.3, "centre_eV": -1.97, "lower_mark_eV": -4.6, "upper_mark_eV": -0.5}, "Ir 5d": {"electrons_per_atom": 7.9, "centre_eV": -3.02, "lower_mark_eV": -5.9, "upper_mark_eV": -0.9}, "B 2p": {"electrons_per_atom": 2.5, "centre_eV": -4.87, "lower_mark_eV": -7.5, "upper_mark_eV": -1.4}}, "states_at_the_fermi_level_per_eV_per_atom": 0.29, "mean_states_per_eV_per_atom_in_ranges_from_the_fermi_level": {"−1.5 to 0 eV": 0.83, "−0.3 to 0 eV": 0.35, "0 to 0.3 eV": 0.34, "0 to 1.5 eV": 0.33}, "shares_at_the_fermi_level_percent": {"Ir 5d": 50, "La 5d": 19, "B 2p": 13, "La 4f": 3, "the rest": 15}, "states_at_the_fermi_level_per_eV_per_atom_of_its_element": {"La 5d": 0.24, "La 4f": 0.043, "Ir 5d": 0.26, "B 2p": 0.17}}, "structure": {"cell": {"a": 5.547, "c": 31.901}, "sites": [["La", "6c", 0, 0, 0.3485], ["La", "6c", 0, 0, 0.4501], ["Ir", "3a", 0, 0, 0], ["Ir", "9d", 0.5, 0, 0.5], ["Ir", "18h", 0.1628, 0.8372, 0.9278], ["B", "6c", 0, 0, 0.1185], ["B", "6c", 0, 0, 0.2164]], "relaxed_in": "r²SCAN", "starting_structure": "a guess, made by putting other elements into another crystal's structure, and relaxing or resizing it with learned potentials"}, "ground_state": {"method": "r²SCAN", "program": "our DFT code", "energy_above_hull_meV_per_atom": 0, "magnetic_order": "none"}, "notes_on_the_results": {"notes": ["Within 1.5 eV of the Fermi level the density of states, per eV and atom and averaged over about 0.1 eV, is highest (1.10) at the lower end of that range. Within 1.5 eV of the Fermi level it is lowest (0.21) at +1.00 eV."]}, "run_times": {"this_property": ["Our DFT code, r²SCAN single point with density of states (18 atoms, 8×8×8 k-mesh, 14×14×14 k-mesh for the density of states): 76 s on 16 vCPUs (AMD EPYC)."]}}